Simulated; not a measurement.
{"formula": "Y3TiO5(OH)3", "space_group": "P2_1/m", "property": "band gap", "method": {"name": "HSE06, without phonons or spin–orbit coupling, but for the values that name the coupling", "program": "dft"}, "notes": ["Coordinates of k are in the reciprocal axes of the conventional cell."], "structure": {"cell": {"a": 5.553, "b": 10.35, "c": 5.901, "beta": 105.2}, "sites": [["Y", "2e", 0.2245, 0.25, 0.1985], ["Y", "4f", 0.3168, 0.0398, 0.6966], ["Ti", "2e", 0.8106, 0.25, 0.5341], ["O", "2e", 0.4326, 0.25, 0.8945], ["O", "2e", 0.9306, 0.25, 0.8444], ["O", "4f", 0.0029, 0.6241, 0.5952], ["O", "4f", 0.2721, 0.0184, 0.0633], ["O", "4f", 0.4607, 0.6294, 0.5411], ["H", "2e", 0.6122, 0.25, 0.9133], ["H", "4f", 0.1582, 0.5477, 0.0869]], "relaxed_in": "r²SCAN", "starting_structure": "a guess, made by putting other elements into another crystal's structure, and relaxing or resizing it with learned potentials"}, "values": {"band_gap_eV": 5.79, "gap_type": "indirect", "valence_top_at": "zone-boundary point k = (0, 0, 0.5)", "conduction_bottom_at": "Γ", "least_direct_gap_eV": 5.82, "least_direct_gap_at": "zone-boundary point k = (0, 0, 0.5)", "band_gap_with_spin_orbit_eV": 5.79}, "ground_state": {"method": "r²SCAN", "program": "dft", "energy_above_hull_meV_per_atom": 0, "band_gap_eV": 4.45, "magnetic_order": "none"}, "notes_on_the_results": {"notes": ["Spin–orbit coupling doesn't change the gap in r²SCAN on this structure, and so is taken not to change HSE06's."], "on_the_method": {"known_error": "In our tests on 35 oxides of early transition metals to which it gave over 4 eV, HSE06's gap was always wider than the measured one, mostly an edge of absorption, by 1.0 eV on average."}}, "run_times": {"this_property": ["HSE06 single point with band energies (30 atoms, 18 k-points, bands at 7 k-points): 12 s on 16 vCPUs (AMD EPYC).", "r²SCAN+SOC single point with band energies (30 atoms, 32 k-points, with a search for the band edges over many further k-points): 19 s on 16 vCPUs (Intel Xeon).", "Together these used 8.3 vCPU-minutes.", "Of these, the runs added for a study of the band edges with spin–orbit coupling (methods run: r²SCAN+SOC) used 5.1 vCPU-minutes.", "A calculation may also rest on runs that weren't added for it."]}}